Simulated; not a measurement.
{"step": "O–H → H on another O, sought towards the channel's middle, in a cell of charge +1", "site": "one of the stack's own O atoms", "place": "1.2 Å into the amorphous Al₂O₃ from interface 1, amorphous In₃GaZn₂O₈ under amorphous Al₂O₃", "stack": "amorphous Al₂O₃ on amorphous In₃GaZn₂O₈", "series": ["a proton's hop in amorphous Al₂O₃, towards the channel's middle, in a stack of amorphous Al₂O₃ on amorphous In₃GaZn₂O₈, by its depth at interface 1, amorphous In₃GaZn₂O₈ under amorphous Al₂O₃"], "model": "The clean cell has 270 atoms and is 11.0 × 11.0 Å in the plane. It repeats 15 Å of amorphous In₃GaZn₂O₈ and 12 Å of amorphous Al₂O₃, with no vacuum. The periodic stack has 15 Å of amorphous In₃GaZn₂O₈ and 12 Å of amorphous Al₂O₃, with two abrupt interfaces and no hydrogen. Both glasses were melted and quenched together, with walls to keep their cations from mixing, on the learned potential NEP89, and then annealed on the learned potential PET-MAD, while a restraint kept the layers from polarising along the normal. This one was chosen from 8 that r²SCAN relaxed, by their energies, gaps, built-in fields and odd coordinations. It was quenched as InGaZnO₄, and In then replaced half of the Ga, evenly in depth and on the sites with more neighbours. r²SCAN aged it by keeping whichever of 882 local disturbances lowered it, and relaxed its atoms and its period at a fixed area. The glass rearranged on that replacement, with atoms moving by up to 2.1 Å, so a site may have other neighbours than in the InGaZnO₄ stack. It is one model of many possible local structures.", "method": "Plane-wave PAW DFT, with waves that fade out about a cutoff of 510 eV and end at 561, the one k-point (¼, ¼, ¼) and 0.01 eV of Gaussian smearing. A model of springs sketched routes for this step, with its possible partners and the sides from which they meet. PET-MAD and another learned potential followed those, and proposed 2 routes. The meta-GGA r²SCAN took a single point at each one's top, and relaxed the ends of each, with all atoms free in a fixed lattice.", "no_result": "No barrier could be calculated, as no route that was tried had both two stable ends and a converged band.", "each_route_in_r²SCAN": ["Its start relaxed to the end's bonds, or most of the way.", "Its start relaxed to the end's bonds, or most of the way."], "what_one_route's_ends_relaxed_to_in_r²SCAN": {"start": [{"atom": "H271", "bonds_angstrom": {"O84": 0.968}}, {"atom": "O84", "bonds_angstrom": {"H271": 0.968, "Ga7": 2.01, "Zn59": 2.134, "In14": 2.394}, "bond_angles_degrees": [96.2, 99.6, 100.8, 102.7, 120.2, 139.9]}, {"atom": "O113", "bonds_angstrom": {"Al182": 1.796, "Al169": 1.822, "Al146": 1.829}, "bond_angles_degrees": [113.3, 119.5, 127.0]}], "end": [{"atom": "H271", "bonds_angstrom": {"O84": 0.968}}, {"atom": "O84", "bonds_angstrom": {"H271": 0.968, "Ga7": 2.01, "Zn59": 2.133, "In14": 2.398}, "bond_angles_degrees": [96.1, 99.6, 100.8, 102.7, 120.2, 139.9]}, {"atom": "O113", "bonds_angstrom": {"Al182": 1.796, "Al169": 1.822, "Al146": 1.829}, "bond_angles_degrees": [113.3, 119.5, 127.0]}]}, "run_times": ["r²SCAN relaxation (270 atoms): 64 s on 16 vCPUs (AMD EPYC).", "r²SCAN single point with a search for lower states in the DFT code (270 atoms): 129 s on 16 vCPUs (AMD EPYC).", "sketches of the reaction's routes from a model of springs: 9 s on 2 vCPUs (AMD EPYC).", "searches for saddles and their ends with a learned potential, and not DFT (271 atoms): 5 s on one shared H100.", "r²SCAN single point, 2 runs (271 atoms): 47 to 59 s each on 16 vCPUs (AMD EPYC).", "r²SCAN relaxation of a reaction's end in the DFT code, 4 runs (271 atoms): 96 to 249 s each on 16 vCPUs (AMD EPYC).", "search of the reaction's routes with the learned potential PET-MAD (271 atoms): 1,382 s on 16 vCPUs (AMD EPYC)."]}